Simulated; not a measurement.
{"series": "Adsorption of water and the alcohols, ROH, on fluorinated monoclinic ZrO₂(001), with 7.5 bridging F per nm²", "what_changes": "the group R", "about": "These values are gathered from the members' own records, and the series may have further members that aren't given here. A pair of members is compared in the methods that have both. The methods disagree on it if two put it in opposite orders, each by more than any stated margin, and it's otherwise too close to tell if one is within that margin. Signs are counted likewise. A percentage is null where the mean size is within the margin. Agreement between methods doesn't show that they're right.", "quantities": [{"quantity": "adsorption energy, in eV", "methods_and_checks": ["Plane-wave PAW DFT, with one adsorbate in a periodic slab's cell. A learned potential proposed the poses, r²SCAN+rVV10 relaxed the best, and the other functionals took its lowest structure, which they relaxed again on metals and left as it was elsewhere, so another form may be lower in them. Each value is for the lowest structure found in which the adsorbate stays whole, counted from the clean slab and the free adsorbate, and is negative for binding. A member that reacted in every start, or in effect in its lowest structure, is missing. Reactions weren't searched for and no barrier was calculated, so a member with no remark on a lower product may be only metastable too. Members can also differ in their cell, as each one's coverage shows, and unlike surfaces in their slab's thickness and in how fully they're ended."], "members": [{"member": "H2O", "note": "0.9 per nm²; O bonded to the surface's Zr at 2.30 Å, hydrogen-bonded; its class is unchecked against measurements", "r²SCAN+rVV10": -1.25, "rev-vdW-DF2": -1.1, "RPBE-D3": -0.94, "HSE06-D3": -1.15, "ωB97M-V": -1.25}, {"member": "MeOH", "note": "0.9 per nm²; O bonded to the surface's Zr at 2.28 Å, hydrogen-bonded; its class is unchecked against measurements", "r²SCAN+rVV10": -1.43, "rev-vdW-DF2": -1.26, "RPBE-D3": -1.11, "HSE06-D3": -1.34, "ωB97M-V": -1.45}, {"member": "EtOH", "note": "0.9 per nm²; O bonded to the surface's Zr at 2.27 Å, hydrogen-bonded; its class is unchecked against measurements", "r²SCAN+rVV10": -1.49, "rev-vdW-DF2": -1.31, "RPBE-D3": -1.18, "HSE06-D3": -1.42, "ωB97M-V": -1.51}], "agreement": {"margin": 0.05, "all methods": {"on_each_member's_sign": {"agree": 3, "disagree": 0}, "on_each_pair's_order": {"agree": 2, "disagree": 0, "too_close_to_tell": 1}}, "rev-vdW-DF2 against r²SCAN+rVV10": {"on_each_member's_sign": {"agree": 3, "disagree": 0}, "on_each_pair's_order": {"agree": 2, "disagree": 0, "too_close_to_tell": 1}, "mean_difference": 0.167, "mean_absolute_difference_as_percent_of_the_mean_size": 12.0, "mean_absolute_difference_in_changes_between_members_as_percent_of_their_mean_size": 12.5}, "RPBE-D3 against r²SCAN+rVV10": {"on_each_member's_sign": {"agree": 3, "disagree": 0}, "on_each_pair's_order": {"agree": 3, "disagree": 0}, "mean_difference": 0.313, "mean_absolute_difference_as_percent_of_the_mean_size": 22.5, "mean_absolute_difference_in_changes_between_members_as_percent_of_their_mean_size": 4.2}, "HSE06-D3 against r²SCAN+rVV10": {"on_each_member's_sign": {"agree": 3, "disagree": 0}, "on_each_pair's_order": {"agree": 3, "disagree": 0}, "mean_difference": 0.0867, "mean_absolute_difference_as_percent_of_the_mean_size": 6.2, "mean_absolute_difference_in_changes_between_members_as_percent_of_their_mean_size": 12.5}, "ωB97M-V against r²SCAN+rVV10": {"on_each_member's_sign": {"agree": 3, "disagree": 0}, "on_each_pair's_order": {"agree": 3, "disagree": 0}, "mean_difference": -0.0133, "mean_absolute_difference_as_percent_of_the_mean_size": 1.0, "mean_absolute_difference_in_changes_between_members_as_percent_of_their_mean_size": 8.3}}}]}